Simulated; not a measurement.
{"formula": "Fr2NaAcCl6", "space_group": "Fm-3m", "property": "effective masses", "method": {"name": "r²SCAN+rVV10 without spin–orbit coupling or phonons, as the bare bands' conductivity masses, averaged over each edge's carriers at 300 K", "program": "The DFT code and BoltzTraP2 26.3.1", "known_error": "In our tests against HSE06 with spin–orbit coupling, r²SCAN's mean masses were 8% off for the electrons of 12 semiconductors and 13% off for the holes of nine, which were mostly too light."}, "notes": ["The distance to the next band is the least at one k-point, among the states within 0.1 eV of the edge.", "Spin–orbit coupling on its heavy atoms can change the masses markedly.", "Spin–orbit coupling splits a degenerate valence top, and in our tests on nine cubic crystals made the holes' density-of-states mass 1.8 times lighter.", "The remaining notes are on the crystal's structure and ground state.", "Nearly all the compounds of Fr from which the hull is built are copies of like elements' compounds, so a missing competing phase is likelier than usual.", "The gap of a halide in r²SCAN+rVV10 is typically 25 to 35% too narrow, by our tests."], "structure": {"cell": {"a": 11.099}, "sites": [["Fr", "8c", 0.25, 0.25, 0.25], ["Na", "4a", 0, 0, 0], ["Ac", "4b", 0.5, 0.5, 0.5], ["Cl", "24e", 0.2439, 0, 0]], "relaxed_in": "r²SCAN+rVV10", "starting_structure": "a guess, made by putting other elements into another crystal's structure, with its cell estimated from like compounds, by learned potentials and a fit to DFT's volumes"}, "values": {"electron_mass_mₑ": 0.37, "electron_density_of_states_mass_mₑ": 0.37, "effective_density_of_conduction_states_at_300_K_per_cm3": 5.7e+18, "conduction_bottom_at": "Γ", "distance_to_the_next_conduction_band_eV": 0.54, "hole_mass_mₑ": 3.0, "hole_density_of_states_mass_mₑ": 11, "effective_density_of_valence_states_at_300_K_per_cm3": 9.4e+20, "valence_top_at": "Γ", "distance_to_the_next_valence_band_eV": 0.0}, "ground_state": {"method": "r²SCAN+rVV10", "program": "dft", "energy_above_hull_meV_per_atom": 28, "magnetic_order": "none"}, "notes_on_the_results": {"notes": ["Three bands meet at the valence top, to within 5 meV."]}, "run_times": {"this_property": ["r²SCAN+rVV10 single point with band energies, 3 runs (10 atoms, 3×3×3 k-mesh): from 18 s (bands at 12 k-points) to 32 s (bands at 16 k-points) on 4 vCPUs (Intel Xeon), summing to 70 s.", "r²SCAN+rVV10 single point with band energies, 4 runs (10 atoms, 3×3×3 k-mesh): from 10 s (bands at 136 k-points) to 31 s (bands at 320 k-points) on 16 vCPUs, summing to 89 s.", "BoltzTraP2, band interpolation and Boltzmann transport (10 atoms, 10 bands, 220 irreducible k-points): 9 s on 4 vCPUs (Intel Xeon).", "Together these used 29 vCPU-minutes."]}}